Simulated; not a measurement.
{"film": "amorphous In–Nb oxide (In:Nb = 5:1)", "defect": "an oxygen vacancy", "series": "Oxygen vacancies in amorphous In–Nb oxide (In:Nb = 5:1), from site to site", "method": "Plane-wave PAW DFT in our DFT code, at the one k-point (¼, ¼, ¼) and at the film's own fixed lattice. r²SCAN found the structures, with the middle of a smooth cutoff at 330 eV in the searches and then at 540 eV. HSE06, DD-PBE0 and HISS are single points at those structures, at 510 eV. DD-PBE0 has 1/ε∞ = 0.242 of exact exchange, by the film's calculated ε∞, and HISS is a double range-separated hybrid. An even number of electrons was relaxed without spin, and then tested for a lower magnetic state in r²SCAN, but in the hybrids' single points only at saddles with a narrow gap, and where Nb has about a fifth or more of r²SCAN's highest filled level. \"HSE06, relaxed\" is no single point, but has each structure converged again in HSE06. At each charge DFT relaxed starting structures about the site, and for a full shell that stayed there a learned potential proposed more. The lowest form at the site was taken, which needn't be the lowest in the cell. Where hops were searched, it then settled, step by step, into any lower minimum that it reaches with its electrons kept, either over less than 0.2 eV or, if that minimum is no hop away, by a way no higher than its lowest hop. Values are for the settled form unless they say otherwise. No search was made for single electrons on one or two Nb ions, which r²SCAN may not hold. A vacancy lies at that O site of the perfect film which is left over when all O are matched to those by the least movement, so it can move while trapped electrons stay on some of the same metals. An ionised one often settles at another site, and its main level then includes that move. Annealing, which wasn't done, would let an ionised one find lower sites and the glass close up further about it, and so raise its levels. Where no other start held two electrons, some moved metals or an O by 1 to 3 Å to make room for them, and how fast such a form arises is unknown. A hop moves an O or H by over 1.5 Å to another site, or changes what an H is bonded to. It keeps any trapped electrons at every minimum and saddle on its way, and in r²SCAN has a barrier back of at least 0.15 eV. Its barrier is r²SCAN's highest saddle over the start, with no zero-point energy or correction for images. Where it has several, those within 0.1 eV of that one were tested too, and some lower ones, as where its prefactor is large. Its rate adds the waiting time over any of them that lengthens the wait by a quarter or more in some method. An untested one may still be the slowest. A rate is along that one way, and counts no time in any minimum but the start. A hop's end may fall further. A single hop may be undone, so these aren't the activation energies of diffusion. Climbing-image nudged elastic bands (NEBs) ran towards the likeliest neighbouring minima. A saddle was sought at each hump, and any that converged was relaxed down both sides, until saddles, or NEBs with no hump, joined the two ends, or a few rounds had run. The lowest hops found are given, with each sort of end in turn. Rates are from harmonic transition-state theory with quantum modes and no thermal expansion, times Skodje and Truhlar's tunnelling factor for a parabolic barrier. A prefactor is one saddle's rate divided by exp(−barrier/kT), so it includes the zero-point energy, which the barrier leaves out. Every method's rate has r²SCAN's prefactor, in which any other mode within 15 cm⁻¹ of zero counts as 15. The modes are the whole cell's, at the lower cutoff. Structures and charges are r²SCAN's. A metal counts as bonded to O and to H within 2.65 and 2.45 Å for In and 2.65 and 2.35 Å for Nb. A bond to O is broken or made if it passes that by 0.15 Å on both sides. Coordinates are in Å from the O, the vacant site, the H or the middle of two H.", "film's_making": "The film is modelled by 6 cubic and periodic cells of 160 atoms, with no surface and no hydrogen of their own. They're fully oxidised (In at +3, Nb at +5), so no cation dopes them, and they have no carriers. A learned potential cooled each from a melt, at 30 K/ps from 1,900 to 700 K, at no pressure. Its cations began mixed at random, and cells so small can't show whether they would separate. r²SCAN relaxed the cells to zero pressure, though a cube keeps a shear stress, mostly of 1 to 2 GPa, and aged them: it put a vacancy (neutral, and +2) or a proton at each O, or a hydride beside each metal atom, relaxed, undid that and relaxed again, and kept forms that were over 0.04 eV lower with no O–O or metal–metal bond. A wider search can still find lower ones. A sputtered or ALD film isn't made so, and its structure may differ.", "known_errors": "A random sample of defects was repeated, across some tens of amorphous oxides of In or Sn with various other cations. At the same structures, 55 r²SCAN barriers differed in VASP by 0.04 eV (root mean square; 5% of their mean). Against the RPA at the same structures, 227 barriers differed by 14% of their mean in r²SCAN, 8% in HSE06, 7% in DD-PBE0 and 18% in HISS (root mean squares). On average r²SCAN's were 7% lower, and HISS's 7% higher. The following tests are of the same methods in amorphous In–Ga–Zn oxides, and not in this film. At 34 sites r²SCAN's search was repeated with twice the effort and another seed. Of their 50 lowest barriers, 37 stayed within 0.05 eV. The rest moved by a median of 24%, and three several-fold, mostly as the defect began in another form. At the full cutoff and with opposite finite differences, 12 hops' r²SCAN prefactors moved by 0.08 of a decade (root mean square; 20%), but the harmonic approximation itself wasn't tested. Converged again in cells eight times as large, in r²SCAN at the lower cutoff, 61 barriers moved by 0.10 eV (root mean square; 12% of their mean), and most where the defect rearranges the film widely. Nine more had saddles whose filled level lay over r²SCAN's conduction edge or within 0.3 eV of it, and at least four of those ionised. Even with their electrons kept at the defect, the nine fell by 25% on average (17% in HSE06 at those structures), and two by over 75%. ", "lab_check": "Nothing that this method gives for defects in this film has been checked against measurements. Against six measured amorphous oxides with Sn or Mg, HSE06's gaps were on average 31% too narrow, and HISS's and DD-PBE0's 12 and 15% off (root mean squares). What follows is of the same method in oxides of In, Ga and Zn alone. We found no measured barrier or rate that is known to be this defect's, so these values are unchecked. Models of films' anneals and transistors' drift that were built on like calculations have missed their tests against measurements.", "cell": {"atoms": "In50 Nb10 O100", "side_Å": 12.84, "film's_density_g/cm³": 6.45}, "site": "cell 2, site 123 (In2Nb), an O that was chosen at random, apart from its cell's others", "charges": [{"charge": "+2", "start": {"vacant_O_site_in_the_perfect_film": {"its_metals_(and_how_many_O_each_has)": "Nb at 1.92 Å (6 O), In at 2.19 Å (6 O), In at 2.27 Å (6 O)", "Bader_charge_e": -1.22, "electron's_potential_energy_over_the_mean_at_O_eV": -0.44}}, "search": "14 relaxations at neighbouring places, 32 NEBs and 37 saddles", "hops": [{"hop": "the vacancy moves", "saddles_on_the_way": 1, "film's_change": {"furthest_move": "O by 1.77 Å", "move_over_0.5_Å": "6 O and 2 In", "bonds_broken": "4 In–O", "bonds_made": "4 In–O"}, "saddle": {"its_unstable_mode_moves_most": "O", "moving_O's_metals": "In at 2.14 Å (6 O), In at 2.15 Å (5 O), In at 2.19 Å (6 O), In at 2.44 Å (7 O)", "atoms_within_3.5_Å_of_the_moving_O_xyz": "O 0.00 0.00 0.00; In -1.39 1.57 -0.43; In 0.99 -1.57 -1.08; In 1.09 -0.66 1.79; In 1.87 1.55 -0.27; O 2.54 -0.57 0.04; O 0.55 -2.57 0.85; O 0.33 2.19 -1.67; O 1.61 1.47 2.01; O -1.95 0.57 -2.23; O -0.93 2.69 1.29; O -3.16 0.75 0.35; O 1.64 -0.48 -2.80; In -0.06 0.87 -3.22; O -0.26 -0.16 3.41", "imaginary_wavenumber_cm⁻¹": 51}, "end": {"metals_about_the_emptied_site": "In4"}, "end_over_the_start_eV": {"r²SCAN": -0.01, "HSE06": -0.05, "DD-PBE0": -0.04, "HISS": -0.08, "HSE06, relaxed": -0.01}, "barrier_eV": {"r²SCAN": 0.38, "HSE06": 0.43, "DD-PBE0": 0.43, "HISS": 0.47, "HSE06, relaxed": 0.48}, "barrier's_range_across_methods": {"eV": 0.1, "percent_of_their_mean": 22}, "zero-point_change_eV": -0.01, "rates": {"100 °C": {"prefactor_THz": 1.2, "log10_of_the_rate_per_second": {"r²SCAN": 6.9, "HSE06": 6.2, "DD-PBE0": 6.2, "HISS": 5.7, "HSE06, relaxed": 5.6}, "range_in_decades": 1.3}, "250 °C": {"prefactor_THz": 1.1, "log10_of_the_rate_per_second": {"r²SCAN": 8.4, "HSE06": 7.8, "DD-PBE0": 7.9, "HISS": 7.5, "HSE06, relaxed": 7.4}, "range_in_decades": 0.9}, "400 °C": {"prefactor_THz": 1.1, "log10_of_the_rate_per_second": {"r²SCAN": 9.2, "HSE06": 8.8, "DD-PBE0": 8.8, "HISS": 8.5, "HSE06, relaxed": 8.5}, "range_in_decades": 0.7}}}, {"hop": "the vacancy moves", "saddles_on_the_way": 2, "film's_change": {"furthest_move": "O by 2.65 Å", "move_over_0.5_Å": "10 O, 1 Nb and 3 In", "bonds_broken": "6 In–O", "bonds_made": "5 In–O"}, "saddle": {"its_unstable_mode_moves_most": "O", "moving_O's_metals": "Nb at 1.77 Å (5 O)", "atoms_within_3.5_Å_of_the_moving_O_xyz": "O 0.00 0.00 0.00; Nb 1.33 -1.02 -0.58; O 1.90 0.54 -1.78; O -0.99 -0.81 2.47; O 0.90 -2.60 0.43; In -2.71 0.50 -0.85; O -1.73 2.49 -0.75; O 1.11 2.89 -0.55; In 1.29 2.41 1.57; O -2.70 1.13 1.26; O 1.42 -2.24 -2.11; O 3.08 1.41 0.76", "imaginary_wavenumber_cm⁻¹": 119}, "end": {"metals_about_the_emptied_site": "InNb"}, "end_over_the_start_eV": {"r²SCAN": 0.28, "HSE06": 0.27, "DD-PBE0": 0.27, "HISS": 0.29, "HSE06, relaxed": 0.26}, "barrier_eV": {"r²SCAN": 0.91, "HSE06": 0.81, "DD-PBE0": 0.83, "HISS": 0.81, "HSE06, relaxed": 0.79}, "barrier's_range_across_methods": {"eV": 0.12, "percent_of_their_mean": 14}, "zero-point_change_eV": 0.03, "rates": {"100 °C": {"prefactor_THz": 0.16, "log10_of_the_rate_per_second": {"r²SCAN": -1.1, "HSE06": 0.2, "DD-PBE0": 0.0, "HISS": 0.2, "HSE06, relaxed": 0.5}, "range_in_decades": 1.6}, "250 °C": {"prefactor_THz": 0.17, "log10_of_the_rate_per_second": {"r²SCAN": 2.5, "HSE06": 3.4, "DD-PBE0": 3.3, "HISS": 3.4, "HSE06, relaxed": 3.6}, "range_in_decades": 1.1}, "400 °C": {"prefactor_THz": 0.18, "log10_of_the_rate_per_second": {"r²SCAN": 4.4, "HSE06": 5.2, "DD-PBE0": 5.1, "HISS": 5.2, "HSE06, relaxed": 5.3}, "range_in_decades": 0.9}}}, {"hop": "the vacancy moves", "saddles_on_the_way": 1, "film's_change": {"furthest_move": "O by 2.80 Å", "move_over_0.5_Å": "8 O, 5 In and 1 Nb", "bonds_broken": "8 In–O", "bonds_made": "4 In–O and 2 Nb–O"}, "saddle": {"its_unstable_mode_moves_most": "O", "moving_O's_metals": "In at 2.01 Å (5 O), In at 2.03 Å (6 O)", "atoms_within_3.5_Å_of_the_moving_O_xyz": "O 0.00 0.00 0.00; In -0.82 1.84 0.08; In -0.25 -2.01 0.14; O 0.35 -1.71 -2.03; O -0.73 1.71 -2.03; In -1.15 -0.27 -2.71; O 0.06 -2.06 2.25; O -2.32 -2.06 0.80; O 2.74 -1.22 1.33; O -0.78 2.55 2.18; O -2.22 0.55 2.58; Nb 3.42 0.41 0.59", "imaginary_wavenumber_cm⁻¹": 108}, "end": {"metals_about_the_emptied_site": "In4"}, "end_over_the_start_eV": {"r²SCAN": -0.57, "HSE06": -0.61, "DD-PBE0": -0.61, "HISS": -0.72, "HSE06, relaxed": -0.59}, "barrier_eV": {"r²SCAN": 1.02, "HSE06": 0.77, "DD-PBE0": 0.79, "HISS": 0.54, "HSE06, relaxed": 0.8}, "barrier's_range_across_methods": {"eV": 0.48, "percent_of_their_mean": 62}, "zero-point_change_eV": 0.06, "rates": {"100 °C": {"prefactor_THz": 0.52, "log10_of_the_rate_per_second": {"r²SCAN": -2.0, "HSE06": 1.3, "DD-PBE0": 1.0, "HISS": 4.5, "HSE06, relaxed": 0.9}, "range_in_decades": 6.5}, "250 °C": {"prefactor_THz": 0.7, "log10_of_the_rate_per_second": {"r²SCAN": 2.0, "HSE06": 4.4, "DD-PBE0": 4.2, "HISS": 6.7, "HSE06, relaxed": 4.2}, "range_in_decades": 4.6}, "400 °C": {"prefactor_THz": 0.79, "log10_of_the_rate_per_second": {"r²SCAN": 4.3, "HSE06": 6.1, "DD-PBE0": 6.0, "HISS": 7.9, "HSE06, relaxed": 5.9}, "range_in_decades": 3.6}}}]}, {"charge": "0", "start": {"vacant_O_site_in_the_perfect_film": {"its_metals_(and_how_many_O_each_has)": "Nb at 1.92 Å (6 O), In at 2.19 Å (6 O), In at 2.27 Å (6 O)", "Bader_charge_e": -1.22, "electron's_potential_energy_over_the_mean_at_O_eV": -0.44}, "trapped_electrons": {"of_the_highest_filled_level": "In with 4 O has 22% (and gains 0.61 e), In with 5 O has 20% (and gains 0.57 e)", "closest_of_those_metals": "In–In at 2.96 Å, against 3.44 in the perfect film"}}, "search": "15 relaxations at neighbouring places, 13 NEBs and 15 saddles", "ionising": "It can give electrons to the conduction band. In r²SCAN the lowest such way found has its top 0.26 eV over the start. That is only an upper bound, and has no rate, since the band lies well over its true edge at this k-point.", "hops": "None with a converged saddle and its electrons trapped all the way was found within about 3.5 eV, which doesn't show that there is none.", "notes": ["The search went on past any minimum in which its electrons stayed on the same two metals, or in the same lone pair of a Sn, Sb or Ge, and counted that as its own site."]}], "note_on_the_runs": "A run of rough relaxations has up to four, with the time of all and the steps of the longest.", "run_times": ["rough r²SCAN relaxations of a search, in our DFT code, 8 runs (159 atoms): 286 to 2,396 s each on 4 vCPUs (AMD EPYC, Intel Xeon).", "rough r²SCAN bands, with their saddles and descents, in our DFT code, 45 runs (159 atoms): 200 to 5,053 s each on 4 vCPUs (AMD EPYC, Intel Xeon).", "r²SCAN saddle search and single point, in our DFT code, 5 runs (159 atoms): 257 to 668 s each on 8 vCPUs (AMD EPYC, Intel Xeon).", "single points in HSE06, DD-PBE0, HISS, with the search for lower states, in our DFT code, 6 runs (159 atoms): 674 to 1,449 s each on 16 vCPUs (AMD EPYC, Intel Xeon).", "HSE06 saddle search and single point, in our DFT code, 3 runs (159 atoms): 823 to 1,940 s each on 16 vCPUs (AMD EPYC).", "r²SCAN relaxation and single point, in our DFT code, 3 runs (159 atoms): 326 to 556 s each on 8 vCPUs (Intel Xeon).", "HSE06 relaxation and single point, in our DFT code, 3 runs (159 atoms): 425 to 1,239 s each on 16 vCPUs (AMD EPYC, Intel Xeon).", "the whole cell's rough r²SCAN force constants, by finite differences, in our DFT code, 4 runs (159 atoms): 164 to 184 s each on one H100."]}